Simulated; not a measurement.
{"material": "Pbca PdSe₂(001) on F-43m GaSb(110)", "family": "junctions of semiconductors and insulators", "design": {"substrate": "GaSb", "film": "PdSe2", "fit": 1}, "method": "One abrupt interface between two stoichiometric slabs in vacuum, at 0 K, with the film strained to the substrate. Indices are on the axes of each space group's standard setting. Each crystal was relaxed beforehand in r²SCAN+rVV10 in VASP. The learned potential PET-MAD ranked its faces and endings, and with D3 chose the arrangement, and but for magnetic metals and some other magnets set the film's thinning and inner displacements and each slab's far face, which DFT holds as they are. r²SCAN+rVV10 in our DFT code (PAW, 480 eV, dipole correction) relaxed up to 6 Å on each side of the interface, and the same atoms of each slab alone, for up to three pairs of endings. The values are those of the pair with the highest work of separation less the cost of its two cuts, which is the potential's less what the bare slabs gain in DFT. Band edges are those of the unstrained bulk crystals in HSE06, plus any spin–orbit shift, lined up by the atoms' potentials in each slab's middle, and followed to the interface along any field there. The spin–orbit shifts of PdSe₂ are HSE06's own, on that build. They're how far the whole zone's edges move, against the mean potential, when the coupling is turned on. The spin–orbit shifts of GaSb are from r²SCAN in VASP.", "check_against_measurements": {"summary": "The valence offsets were compared with published measurements on 103 pairs, whatever face was measured, and the conduction offsets on 40, many of them derived from measured gaps. They were 0.91 and 0.93 eV off (root mean square). Half of the valence offsets were within 0.38 eV, but 19 missed by over 1 eV, and the worst by 3.9 eV. Sorted afterwards, those with a face that is said to be made neutral by a partly filled plane, or with a warning of a field, did no better than predicting no change, and those with a gap of over 6 eV were about 1.2 eV off. The work and the dipole are unchecked. About a fifth of the library was added after this comparison: most of its magnets, ordered alloys and semimetals, every crystal of over 24 atoms, and those with Pr, Nd or a noble gas.", "properties": {"valence offset": {"bar": "missed, with a mean error in a change of 0.92 eV, against a bar of 0.35 and 1.76 for predicting no change", "least_change_taken_as_resolved": "0.95 eV"}, "conduction offset": {"bar": "missed, with a mean error in a change of 0.70 eV, against a bar of 0.35 and 1.42 for predicting no change", "least_change_taken_as_resolved": "0.95 eV"}}}, "known_limit": "Our DFT code often warns that a k-mesh, which is shifted off Γ, lacks the crystal's symmetry. For 107 bulk crystals with that warning, the HSE06 gaps were within 0.1 eV of VASP's. Its effect on the slabs is untested.", "warnings": ["Nothing tests how far the two crystals would react in time, or whether this interface could be grown. Other faces, endings or oxygen contents can give very different values."], "caution": "Some of these results are doubtful; see the notes after them.", "substrate": {"formula": "GaSb", "space_group": "F-43m", "lattice_lengths_A": [6.11, 6.11, 6.11], "face": "(110)", "cells_in_the_ending": 1, "outer_planes_before_relaxing": "GaSb, GaSb at 2.2 Å", "on_the_relaxed_bare_face": "each element's outermost atom lies at a depth of 0.0 Å for Sb and 0.8 Å for Ga", "hse06_gap_eV": 0.61, "r2scan_rvv10_gap_without_spin_orbit_coupling_eV": 0.49, "spin_orbit_coupling_included": true, "bare_ionisation_energy_eV": 4.56, "bare_electron_affinity_eV": 3.95}, "film": {"formula": "PdSe2", "space_group": "Pbca", "lattice_lengths_A": [5.777, 5.901, 7.745], "face": "(001)", "cells_in_the_ending": 1, "outer_planes_before_relaxing": "Se₂, Pd₂ at 0.7 Å, Se₂ at 1.4 Å", "on_the_relaxed_bare_face": "each element's outermost atom lies at a depth of 0.0 Å for Se and 0.8 Å for Pd", "note": "The lattice lengths are the unstrained crystal's, and the bare levels the strained film's.", "hse06_gap_eV": 0.6, "r2scan_rvv10_gap_without_spin_orbit_coupling_eV": 0.07, "spin_orbit_coupling_included": true, "bare_ionisation_energy_eV": 5.12, "bare_electron_affinity_eV": 4.53}, "fit": "3 cells of PdSe₂(001) on 4 of GaSb(110), with [010] along [001], in 105.6 Å² and 196 atoms; the film is strained by +3.5% and −0.3% in the plane and −2.7% along its normal", "values": {"valence_offset_eV": -0.19, "conduction_offset_eV": -0.2, "work_of_separation_J_per_m2": 0.28, "shortest_distance_across_A": 2.67, "interface_dipole_eV": 0.37, "alignment": "staggered (type II), with the lower conduction edge in PdSe₂ and the higher valence edge in GaSb"}, "standard_errors": {}, "definitions": {"valence_offset_eV": "The film's valence edge less the substrate's.", "conduction_offset_eV": "The film's conduction edge less the substrate's.", "work_of_separation_J_per_m2": "The energy to part the interface into two relaxed slabs, with the film still strained.", "shortest_distance_across_A": "The shortest distance between an atom of the substrate and one of the film.", "interface_dipole_eV": "How far joining raises the film's levels against the substrate's, from where a common vacuum level puts them."}, "search": ["the learned potential PET-MAD, with D3's dispersion, relaxed 32 placings, and has a work of separation of 0.29 J/m² for this one", "GaSb ends, before relaxing and in one cell of its face, in GaSb, GaSb at 2.2 Å", "PdSe₂ ends, before relaxing and in one cell of its face, in Se₂, Pd₂ at 0.7 Å, Se₂ at 1.4 Å"], "other_endings": [], "bonding": "shortest distance across 2.67 Å (Se–Ga, the film's atom first); contacts within 1.17 times their covalent radii and 0.7 Å of both atoms' shortest: Se–Ga 1.9 per nm² at 2.67–2.77 Å, Se–Sb 1.9 per nm² at 2.71–3.00 Å", "structure": {"cell_A": [[0.0, 6.11, 0.0], [-17.281, 0.0, 0.0], [0.0, 0.0, 60.48]], "symbols": "Ga Sb Ga Sb Ga Sb Ga Sb Ga Sb Ga Sb Ga Sb Ga Sb Ga Sb Ga Sb Ga Sb Ga Sb Ga Sb Ga Sb Ga Sb Ga Sb Ga Sb Ga Sb Ga Sb Ga Sb Ga Sb Ga Sb Ga Sb Ga Sb Ga Sb Ga Sb Ga Sb Ga Sb Ga Sb Ga Sb Ga Sb Ga Sb Ga Sb Ga Sb Ga Sb Ga Sb Ga Sb Ga Sb Ga Sb Ga Sb Ga Sb Ga Sb Ga Sb Ga Sb Se Se Pd Pd Se Se Se Se Pd Pd Se Se Se Se Pd Pd Se Se Se Se Pd Pd Se Se Se Se Pd Pd Se Se Se Se Pd Pd Se Se Se Se Pd Pd Se Se Se Se Pd Pd Se Se Se Se Pd Pd Se Se Se Se Pd Pd Se Se Se Se Pd Pd Se Se Se Se Pd Pd Se Se Se Se Pd Pd Se Se Se Se Pd Pd Se Se Se Se Pd Pd Se Se Se Se Pd Pd Se Se Se Se Pd Pd Se Se Se Se Pd Pd Se Se", "substrate_atoms": 88, "positions_from_the_learned_potential_A": [[-8.65, 0.46, 8.71], [-10.81, 1.74, 7.94], [-10.8, 3.03, 10.27], [-8.64, 4.57, 10.4], [-12.96, 0.01, 12.54], [-10.8, 1.55, 12.51], [-10.8, 3.05, 14.69], [-12.96, 4.58, 14.69], [-12.96, 0.0, 16.85], [-10.8, 1.53, 16.85], [-10.8, 3.05, 19.01], [-12.96, 4.58, 19.01], [-12.96, 0.0, 21.17], [-10.8, 1.53, 21.17], [-10.8, 3.05, 23.33], [-12.96, 4.58, 23.33], [-12.94, 0.0, 25.48], [-10.79, 1.53, 25.5], [-10.8, 2.99, 27.71], [-12.93, 4.59, 27.64], [-12.95, 0.44, 29.39], [-10.83, 1.82, 30.07], [-4.33, 0.46, 8.71], [-6.49, 1.74, 7.94], [-6.48, 3.03, 10.27], [-4.32, 4.57, 10.4], [-8.64, 0.01, 12.54], [-6.48, 1.55, 12.51], [-6.48, 3.05, 14.69], [-8.64, 4.58, 14.69], [-8.64, 0.0, 16.85], [-6.48, 1.53, 16.85], [-6.48, 3.05, 19.01], [-8.64, 4.58, 19.01], [-8.64, 0.0, 21.17], [-6.48, 1.53, 21.17], [-6.48, 3.05, 23.33], [-8.64, 4.58, 23.33], [-8.65, 6.07, 25.55], [-6.51, 1.53, 25.51], [-6.5, 2.99, 27.74], [-8.66, 4.55, 27.76], [-8.82, 0.16, 29.78], [-6.45, 1.41, 29.9], [-0.01, 0.46, 8.71], [-2.17, 1.74, 7.94], [-2.16, 3.03, 10.27], [-17.28, 4.57, 10.4], [-4.32, 0.01, 12.54], [-2.16, 1.55, 12.51], [-2.16, 3.05, 14.69], [-4.32, 4.58, 14.69], [-4.32, 0.0, 16.85], [-2.16, 1.53, 16.85], [-2.16, 3.05, 19.01], [-4.32, 4.58, 19.01], [-4.32, 0.0, 21.17], [-2.16, 1.53, 21.17], [-2.16, 3.05, 23.33], [-4.32, 4.58, 23.33], [-4.36, 6.1, 25.51], [-2.17, 1.5, 25.45], [-2.18, 3.11, 27.52], [-4.36, 4.55, 27.68], [-4.19, 0.0, 29.81], [-2.15, 1.61, 29.66], [-12.97, 0.46, 8.71], [-15.13, 1.74, 7.94], [-15.12, 3.03, 10.27], [-12.96, 4.57, 10.4], [-17.28, 0.01, 12.54], [-15.12, 1.55, 12.51], [-15.12, 3.05, 14.69], [0.0, 4.58, 14.69], [0.0, 0.0, 16.85], [-15.12, 1.53, 16.85], [-15.12, 3.05, 19.01], [0.0, 4.58, 19.01], [0.0, 0.0, 21.17], [-15.12, 1.53, 21.17], [-15.12, 3.05, 23.33], [0.0, 4.58, 23.33], [-17.25, 0.03, 25.45], [-15.09, 1.54, 25.48], [-15.07, 3.02, 27.69], [-17.24, 4.53, 27.55], [-17.2, 0.34, 29.27], [-15.15, 1.73, 30.01], [-11.83, 5.58, 52.54], [-10.22, 2.52, 52.54], [-9.61, 0.22, 51.79], [-6.68, 3.27, 51.79], [-7.34, 0.95, 51.17], [-8.95, 4.0, 51.17], [-10.23, 0.98, 48.79], [-11.84, 4.04, 48.8], [-6.71, 0.25, 48.12], [-9.59, 3.3, 48.13], [-8.96, 5.61, 47.43], [-7.35, 2.56, 47.43], [-11.84, 5.61, 45.05], [-10.23, 2.56, 45.05], [-9.59, 0.25, 44.36], [-6.71, 3.3, 44.36], [-7.35, 0.99, 43.67], [-8.96, 4.04, 43.67], [-10.23, 0.99, 41.28], [-11.84, 4.05, 41.29], [-6.71, 0.25, 40.59], [-9.59, 3.3, 40.6], [-8.96, 5.61, 39.9], [-7.35, 2.56, 39.9], [-11.84, 5.61, 37.52], [-10.23, 2.56, 37.52], [-9.59, 0.25, 36.82], [-6.71, 3.3, 36.83], [-7.35, 0.98, 36.14], [-8.95, 4.04, 36.15], [-10.24, 0.84, 33.63], [-11.81, 3.93, 33.79], [-6.68, 0.08, 33.12], [-9.63, 3.14, 32.93], [-8.87, 5.42, 32.32], [-7.34, 2.4, 32.47], [-0.31, 5.58, 52.54], [-15.99, 2.52, 52.54], [-15.37, 0.22, 51.79], [-12.44, 3.27, 51.79], [-13.1, 0.95, 51.17], [-14.71, 4.0, 51.17], [-15.99, 0.98, 48.79], [-0.32, 4.04, 48.8], [-12.48, 0.25, 48.12], [-15.35, 3.3, 48.13], [-14.72, 5.61, 47.43], [-13.11, 2.56, 47.43], [-0.32, 5.61, 45.05], [-15.99, 2.56, 45.05], [-15.35, 0.25, 44.36], [-12.47, 3.3, 44.36], [-13.11, 0.99, 43.67], [-14.72, 4.04, 43.67], [-15.99, 0.99, 41.28], [-0.32, 4.05, 41.29], [-12.48, 0.25, 40.59], [-15.35, 3.3, 40.6], [-14.72, 5.61, 39.9], [-13.11, 2.56, 39.9], [-0.32, 5.61, 37.52], [-15.99, 2.56, 37.52], [-15.35, 0.25, 36.82], [-12.47, 3.3, 36.83], [-13.11, 0.98, 36.15], [-14.7, 4.04, 36.17], [-16.12, 0.89, 33.9], [-0.4, 4.0, 33.98], [-12.54, 0.13, 33.15], [-15.42, 3.21, 33.38], [-14.79, 5.48, 32.6], [-13.24, 2.48, 32.55], [-6.07, 5.58, 52.54], [-4.46, 2.52, 52.54], [-3.85, 0.22, 51.79], [-0.92, 3.27, 51.79], [-1.58, 0.95, 51.17], [-3.19, 4.0, 51.17], [-4.47, 0.98, 48.79], [-6.08, 4.04, 48.8], [-0.95, 0.25, 48.12], [-3.83, 3.3, 48.13], [-3.2, 5.61, 47.43], [-1.59, 2.56, 47.43], [-6.08, 5.61, 45.05], [-4.47, 2.56, 45.05], [-3.83, 0.25, 44.36], [-0.95, 3.3, 44.36], [-1.59, 0.99, 43.67], [-3.2, 4.04, 43.67], [-4.47, 0.99, 41.28], [-6.08, 4.05, 41.29], [-0.95, 0.25, 40.59], [-3.83, 3.3, 40.6], [-3.2, 5.61, 39.9], [-1.59, 2.56, 39.9], [-6.08, 5.61, 37.52], [-4.47, 2.56, 37.52], [-3.83, 0.25, 36.82], [-0.95, 3.3, 36.83], [-1.6, 0.98, 36.16], [-3.2, 4.04, 36.15], [-4.41, 0.83, 33.62], [-5.99, 3.9, 33.78], [-0.99, 0.15, 33.01], [-3.81, 3.13, 32.94], [-3.2, 5.39, 32.21], [-1.51, 2.5, 32.28]], "relaxed_positions_A": [[-8.65, 0.46, 8.71], [-10.81, 1.74, 7.94], [-10.8, 3.03, 10.27], [-8.64, 4.57, 10.4], [-12.96, 0.01, 12.54], [-10.8, 1.55, 12.51], [-10.8, 3.05, 14.69], [-12.96, 4.58, 14.69], [-12.96, 0.0, 16.85], [-10.8, 1.53, 16.85], [-10.8, 3.05, 19.01], [-12.96, 4.58, 19.01], [-12.96, 0.0, 21.17], [-10.8, 1.53, 21.17], [-10.8, 3.05, 23.33], [-12.96, 4.58, 23.33], [-12.94, -0.01, 25.49], [-10.79, 1.52, 25.49], [-10.8, 2.98, 27.69], [-12.93, 4.59, 27.67], [-12.94, 0.47, 29.41], [-10.82, 1.86, 30.08], [-4.33, 0.46, 8.71], [-6.49, 1.74, 7.94], [-6.48, 3.03, 10.27], [-4.32, 4.57, 10.4], [-8.64, 0.01, 12.54], [-6.48, 1.55, 12.51], [-6.48, 3.05, 14.69], [-8.64, 4.58, 14.69], [-8.64, 0.0, 16.85], [-6.48, 1.53, 16.85], [-6.48, 3.05, 19.01], [-8.64, 4.58, 19.01], [-8.64, 0.0, 21.17], [-6.48, 1.53, 21.17], [-6.48, 3.05, 23.33], [-8.64, 4.58, 23.33], [-8.64, 6.06, 25.54], [-6.51, 1.52, 25.49], [-6.51, 2.94, 27.73], [-8.66, 4.53, 27.75], [-8.79, 0.22, 29.72], [-6.46, 1.45, 29.93], [-0.01, 0.46, 8.71], [-2.17, 1.74, 7.94], [-2.16, 3.03, 10.27], [-17.28, 4.57, 10.4], [-4.32, 0.01, 12.54], [-2.16, 1.55, 12.51], [-2.16, 3.05, 14.69], [-4.32, 4.58, 14.69], [-4.32, 0.0, 16.85], [-2.16, 1.53, 16.85], [-2.16, 3.05, 19.01], [-4.32, 4.58, 19.01], [-4.32, 0.0, 21.17], [-2.16, 1.53, 21.17], [-2.16, 3.05, 23.33], [-4.32, 4.58, 23.33], [-4.36, 6.1, 25.51], [-2.17, 1.49, 25.45], [-2.16, 3.13, 27.5], [-4.37, 4.51, 27.66], [-4.27, 0.02, 29.73], [-2.17, 1.55, 29.58], [-12.97, 0.46, 8.71], [-15.13, 1.74, 7.94], [-15.12, 3.03, 10.27], [-12.96, 4.57, 10.4], [-17.28, 0.01, 12.54], [-15.12, 1.55, 12.51], [-15.12, 3.05, 14.69], [0.0, 4.58, 14.69], [0.0, 0.0, 16.85], [-15.12, 1.53, 16.85], [-15.12, 3.05, 19.01], [0.0, 4.58, 19.01], [0.0, 0.0, 21.17], [-15.12, 1.53, 21.17], [-15.12, 3.05, 23.33], [0.0, 4.58, 23.33], [-17.25, 0.03, 25.46], [-15.08, 1.54, 25.48], [-15.07, 3.02, 27.66], [-17.23, 4.55, 27.57], [-17.17, 0.3, 29.38], [-15.14, 1.79, 30.01], [-11.83, 5.7, 52.54], [-10.23, 2.65, 52.54], [-9.62, 0.34, 51.78], [-6.69, 3.4, 51.78], [-7.35, 1.07, 51.16], [-8.95, 4.13, 51.16], [-10.23, 1.1, 48.79], [-11.84, 4.16, 48.79], [-6.72, 0.37, 48.12], [-9.59, 3.42, 48.13], [-8.96, 5.73, 47.43], [-7.35, 2.68, 47.43], [-11.84, 5.73, 45.05], [-10.23, 2.68, 45.05], [-9.6, 0.37, 44.35], [-6.71, 3.42, 44.36], [-7.35, 1.11, 43.66], [-8.96, 4.17, 43.66], [-10.23, 1.11, 41.28], [-11.84, 4.17, 41.28], [-6.72, 0.37, 40.59], [-9.59, 3.42, 40.59], [-8.96, 5.73, 39.89], [-7.35, 2.68, 39.9], [-11.84, 5.73, 37.51], [-10.23, 2.68, 37.51], [-9.6, 0.37, 36.82], [-6.71, 3.42, 36.82], [-7.36, 1.1, 36.13], [-8.96, 4.16, 36.13], [-10.24, 0.99, 33.69], [-11.84, 4.11, 33.82], [-6.68, 0.27, 33.19], [-9.62, 3.29, 33.05], [-8.87, 5.56, 32.38], [-7.32, 2.63, 32.55], [-0.31, 5.7, 52.54], [-15.99, 2.65, 52.54], [-15.38, 0.34, 51.78], [-12.45, 3.4, 51.78], [-13.11, 1.07, 51.16], [-14.71, 4.13, 51.16], [-15.99, 1.1, 48.79], [-0.32, 4.16, 48.79], [-12.48, 0.37, 48.12], [-15.35, 3.42, 48.13], [-14.72, 5.73, 47.43], [-13.11, 2.68, 47.43], [-0.32, 5.73, 45.05], [-15.99, 2.68, 45.05], [-15.36, 0.37, 44.35], [-12.47, 3.42, 44.36], [-13.11, 1.11, 43.66], [-14.72, 4.17, 43.66], [-15.99, 1.11, 41.28], [-0.32, 4.17, 41.28], [-12.48, 0.37, 40.59], [-15.35, 3.42, 40.59], [-14.72, 5.73, 39.89], [-13.11, 2.68, 39.9], [-0.32, 5.73, 37.51], [-15.99, 2.68, 37.51], [-15.36, 0.37, 36.82], [-12.47, 3.42, 36.82], [-13.12, 1.11, 36.13], [-14.71, 4.16, 36.13], [-16.22, 1.07, 33.82], [-0.44, 4.25, 33.92], [-12.56, 0.3, 33.19], [-15.48, 3.38, 33.33], [-14.81, 5.65, 32.6], [-13.28, 2.64, 32.56], [-6.07, 5.7, 52.54], [-4.47, 2.65, 52.54], [-3.85, 0.34, 51.78], [-0.92, 3.4, 51.78], [-1.59, 1.07, 51.16], [-3.19, 4.13, 51.16], [-4.47, 1.1, 48.79], [-6.08, 4.16, 48.79], [-0.96, 0.37, 48.12], [-3.83, 3.42, 48.13], [-3.2, 5.73, 47.43], [-1.59, 2.68, 47.43], [-6.08, 5.73, 45.05], [-4.47, 2.68, 45.05], [-3.83, 0.37, 44.35], [-0.95, 3.42, 44.36], [-1.59, 1.11, 43.66], [-3.2, 4.17, 43.66], [-4.47, 1.11, 41.28], [-6.08, 4.17, 41.28], [-0.96, 0.37, 40.59], [-3.83, 3.42, 40.59], [-3.2, 5.73, 39.89], [-1.59, 2.68, 39.9], [-6.08, 5.73, 37.51], [-4.47, 2.68, 37.51], [-3.83, 0.37, 36.82], [-0.95, 3.42, 36.82], [-1.6, 1.11, 36.13], [-3.18, 4.17, 36.14], [-4.4, 0.98, 33.62], [-5.95, 4.11, 33.96], [-1.03, 0.29, 32.82], [-3.88, 3.26, 32.88], [-3.28, 5.52, 32.13], [-1.61, 2.62, 32.01]], "largest_force_eV_per_A": 0.069}, "notes_on_the_results": {"warnings": ["The comparison with measurements had no search of the whole zone, and took every spin–orbit shift from r²SCAN, so it doesn't test how the edges of PdSe₂ are found here."]}, "run_times": ["structure search with the learned potential PET-MAD and D3 (196 atoms): 224 s on 16 vCPUs (AMD EPYC).", "r²SCAN+rVV10 potentials and edges of a bulk crystal in our DFT code, 2 runs (2 to 12 atoms): 4 to 7 s each on 16 vCPUs (AMD EPYC).", "HSE06 band edges of a bulk crystal in our DFT code, 2 runs (2 to 12 atoms): 8 to 19 s each on 16 vCPUs (AMD EPYC).", "r²SCAN+rVV10 relaxation of a slab in our DFT code, 5 runs (88 to 196 atoms): 79 to 4,095 s each on 16 vCPUs (AMD EPYC, Intel Xeon).", "r²SCAN+rVV10 single point of a slab in our DFT code, 3 runs (88 to 196 atoms): 74 to 806 s each on 16 vCPUs (AMD EPYC, Intel Xeon).", "HSE06 band edges of GaSb, at listed points and over the zone, in our DFT code (2 atoms): 11 s on 16 vCPUs (AMD EPYC).", "HSE06 band edges of PdSe₂, at listed points and over the zone, in our DFT code (12 atoms): 21 s on 16 vCPUs (AMD EPYC).", "HSE06 band edges of PdSe₂ over the zone, without and with spin–orbit coupling, each started from r²SCAN, in our DFT code (12 atoms): 339 s on 16 vCPUs (Intel Xeon)."]}